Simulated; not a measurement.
{"subject": "Segregation of B to the Σ9 (114)[1-10] symmetric tilt boundary of W (bcc)", "series": ["Guests at the Σ9 (114)[1-10] symmetric tilt boundary of W (bcc), in which the guest changes", "B at the grain boundaries of W (bcc), in which the boundary changes", "B at the Σ9 (114)[1-10] symmetric tilt boundary of bcc metals, in which the host changes"], "method": "Plane-wave PAW r²SCAN, at a cutoff of 330 eV, with no spin–orbit coupling, zero-point energy or entropy. The periodic cell has 136 sites and one guest for every 0.85 nm² of the boundary, 9.0 Å from its images. Its size is fixed, and its second boundary, whose atoms are held, is 13.0 Å away. The learned potential PET-MAD proposed forms at the boundary from 68 starts. r²SCAN relaxed 4 of those forms, mostly the likeliest to be lowest. The perfect crystal, in a cell of 128 sites, was searched likewise. The starts had the guest both on sites and in holes, and an atom that it replaces goes to the perfect crystal. A guest beside a vacancy wasn't tried, and a large one may lie lower there. Relaxations ran to 0.015 eV/Å, looser than the program's default, on 4 k-points with a Gaussian smearing of 0.25 eV. Each energy is a single point on 24 k-points, at a smearing of 0.15 eV, with a search for lower electronic states, extrapolated to no smearing. In those the program solves a few k-points and interpolates to the rest, which isn't its default, and the search's trials take a coarser mesh. The other cells' meshes are about as dense. The other methods are such single points on r²SCAN's lowest structures, scaled to their own volume of W: PBEsol (330 eV, lengths × 0.9952) and RPBE (330 eV, lengths × 1.0091). Neighbours are an element's atoms up to 1.25 times as far as its nearest. A segregation energy is a form's energy less that of the guest's lowest form in the perfect crystal, so a negative one means that the boundary binds it. Whether the guest would dissolve or precipitate isn't tested.", "known_errors": "In our tests on 14 cases in metals, twice the area moved the lowest segregation energy by 0.04 eV on average (6% of the mean size, and at most 0.20 eV), and the change in the work of separation by 0.05 eV on average (5% of the mean size, and at most 0.39 eV). Harder searches on other potentials found a form over 0.05 eV lower, in the bulk or at the boundary, in none of 40 random cases, and on the faces in 1 of 40.", "lab_check": "This sort missed its lab check, of segregation energies in metals. Differences between guests' enthalpies in one metal were off by 0.43 eV, or 139% of their measured size. The median of three of our higher-energy boundaries stood for a polycrystal. Ours is the lowest site's energy at 0 K, while a measurement is made hot, and averages over many sites.", "clean_boundary": {"method": "r²SCAN", "crystal": "bcc", "sigma": 9, "disorientation_deg": 38.94, "energy_J_m2": 2.654, "excess_volume_A": 0.35, "work_of_separation_J_m2": 5.47, "roomiest_hole_radius_A": 2.22, "roomiest_hole_radius_in_the_bulk_A": 1.77, "repeat_in_coincidence_cells": 1, "found_by": "A search of 4,197 trials on interatomic potentials, ranked by the learned PET-MAD, varied the grains' slide, the boundary's number of atoms and its repeat, at the crystal's composition. r²SCAN relaxed the lowest candidates, and this is the lowest of those that ended soundly, or the simplest that ties with it."}, "in_the_perfect_crystal": [{"form": "interstitial", "r²SCAN": {"nearest_site_of_the_clean_cell_A": 1.58, "guest_to_neighbours_A": {"W": [1.97, 1.97, 2.21, 2.21, 2.21, 2.21]}, "guest_Voronoi_volume_A3": 9.6, "largest_move_of_the_host_A": 0.38, "guest_Bader_charge_e": -1.28}}, {"form": "in place of W", "r²SCAN": {"site_without_the_guest": {"neighbours": "14 W at a mean 2.92 Å", "Voronoi_volume_A3": 15.9}, "guest_off_that_site_A": 0.76, "guest_to_neighbours_A": {"W": [2.35, 2.35, 2.36, 2.36, 2.44]}, "guest_Voronoi_volume_A3": 14.9, "largest_move_of_the_host_A": 0.03, "guest_Bader_charge_e": -0.77, "above_the_lowest_eV": 0.6}}], "at_the_boundary": [{"form": "interstitial, on the plane", "such_places_per_nm2": 4.69, "r²SCAN": {"nearest_site_of_the_clean_cell_A": 2.16, "guest_to_neighbours_A": {"W": [2.27, 2.27, 2.28, 2.29, 2.29, 2.29, 2.33]}, "guest_Voronoi_volume_A3": 11.0, "largest_move_of_the_host_A": 0.11, "guest_Bader_charge_e": -1.21, "segregation_energy_eV": -4.23}}, {"form": "interstitial, 1.6 Å from the plane", "such_places_per_nm2": 4.69, "r²SCAN": {"nearest_site_of_the_clean_cell_A": 1.96, "guest_to_neighbours_A": {"W": [2.13, 2.18, 2.23, 2.28, 2.29, 2.29]}, "guest_Voronoi_volume_A3": 11.3, "largest_move_of_the_host_A": 0.18, "guest_Bader_charge_e": -1.16, "segregation_energy_eV": -3.18}}, {"form": "interstitial, 1.7 Å from the plane", "such_places_per_nm2": 4.69, "r²SCAN": {"nearest_site_of_the_clean_cell_A": 1.41, "guest_to_neighbours_A": {"W": [2.13, 2.17, 2.23, 2.26, 2.27, 2.28]}, "guest_Voronoi_volume_A3": 11.2, "largest_move_of_the_host_A": 0.72, "guest_Bader_charge_e": -1.19, "segregation_energy_eV": -3.06}}], "lowest_form": {"segregation_energy_eV": {"r²SCAN": -4.23, "PBEsol": -4.15, "RPBE": -3.87}, "agreement": "The methods agree on the sign. In r²SCAN, PBEsol and RPBE the boundary binds the guest. They span 0.36 eV, or 9% of the largest."}, "cohesion": {"method": "The cell is parted at the weakest cut that was found for the clean boundary (others may be as weak) by 13 Å of vacuum, with a dipole correction, and relaxed. The change in the work of separation is the guest's energy on the faces less that in its lowest form at the boundary (Rice and Wang's measure), so a positive one strengthens it and a negative one embrittles it. This is ideal brittle parting, with no plasticity, and it matters only as far as the guest gathers there. r²SCAN relaxed 2 of the potential's forms on the faces.", "lab_check": "This sort passed its lab check, of the sign of a guest's effect on cohesion in metals. Most of those measurements are loose, and the size of the change is unchecked.", "with_the_guest_in_its_lowest_form_on_or_just_under_either_face": {"form": "in place of W, 0.7 Å beneath the outermost plane of a face, though open to the vacuum", "r²SCAN": {"site_without_the_guest": {"neighbours": "5 W at a mean 2.68 Å"}, "guest_off_that_site_A": 0.71, "guest_to_neighbours_A": {"W": [2.2, 2.28, 2.3, 2.3, 2.36]}, "largest_move_of_the_host_A": 0.08, "guest_Bader_charge_e": -1.04, "change_in_work_function_eV": -0.01, "segregation_energy_eV": -3.85}, "change_in_work_of_separation_eV_per_guest": {"r²SCAN": 0.38, "PBEsol": 0.46, "RPBE": 0.41}, "at_this_coverage": {"r²SCAN": {"J_m2": 0.07, "percent_of_the_clean_work": 1.3}}, "agreement": "The methods agree on the sign. In r²SCAN, PBEsol and RPBE it raises the work of separation of the boundary. They span 0.08 eV, or 17% of the largest."}, "with_the_guest_left_where_that_cut_finds_it": {"form": "added, in the outermost plane of a face", "r²SCAN": {"guest_to_neighbours_A": {"W": [2.24, 2.29, 2.29, 2.31, 2.38]}, "largest_move_of_the_host_A": 0.19, "guest_Bader_charge_e": -0.98, "change_in_work_function_eV": 0.03, "segregation_energy_eV": -3.72}, "change_in_work_of_separation_eV_per_guest": {"r²SCAN": 0.51, "PBEsol": 0.58, "RPBE": 0.56}, "at_this_coverage": {"r²SCAN": {"J_m2": 0.1, "percent_of_the_clean_work": 1.8}}, "agreement": "The methods agree on the sign. In r²SCAN, PBEsol and RPBE it raises the work of this parting, which isn't the easiest. They span 0.07 eV, or 12% of the largest."}}, "structure": {"about": "The lowest form at the boundary, relaxed in r²SCAN, in Å, from the guest outwards. The boundary is normal to z.", "cell": [[8.963, 0.0, 0.0], [0.0, 9.507, 0.0], [0.0, 0.0, 26.092]], "atoms": "B 0.00 0.00 0.00; W 0.00 0.72 2.15; W 0.00 0.76 -2.14; W 0.00 2.28 0.00; W 2.26 0.16 0.29; W -2.26 0.17 0.29; W 0.00 -1.84 -1.37; W 0.00 -1.88 1.37; W -2.27 -2.50 -0.01; W 2.27 -2.50 -0.01; W 2.24 -1.32 -2.78; W -2.24 -1.32 -2.78; W -2.24 -1.37 2.80; W 2.24 -1.37 2.80; W -2.24 2.84 1.39; W 2.24 2.84 1.39; W 2.24 2.91 -1.38; W -2.24 2.91 -1.37; W 0.00 -0.79 -4.31; W 2.24 1.31 -3.54; W -2.25 1.25 3.56; W 2.25 1.25 3.55; W -2.25 1.31 -3.54; W 0.00 3.39 2.81; W 0.00 -0.86 4.32; W 0.00 3.46 -2.77; W 0.00 -4.52 0.28; W 0.00 -3.45 -3.55; W -4.48 0.69 2.07; W 0.00 -3.51 3.55; W 4.48 0.74 -2.10; W 4.48 -1.84 -1.38; W 4.48 2.30 -0.01; W 2.24 -4.02 -2.10; W -2.24 -4.02 -2.10; W 4.48 -1.92 1.39; W -2.23 -4.06 2.07; W 2.23 -4.06 2.07; W 0.00 1.78 5.05; W 0.00 1.86 -5.05; W 2.24 -0.26 -5.78; W -2.24 -0.26 -5.78; W -2.24 -0.34 5.79; W 2.24 -0.33 5.79; W 2.24 -2.90 -5.04; W -2.24 -2.90 -5.04; W -2.24 3.91 4.31; W 2.24 3.91 4.31; W 4.48 -0.78 -4.30; W -2.24 -2.97 5.04; W 2.24 -2.97 5.04; W 2.24 3.97 -4.30; W -2.24 3.97 -4.30; W -4.48 -0.85 4.31; W -4.48 3.39 2.80; W 4.48 3.45 -2.76; W -4.48 -4.54 0.28; W 4.48 -3.44 -3.54; W -4.48 -3.51 3.55; W 0.00 -2.37 -6.53; W -4.48 1.78 5.04; W 0.00 -2.45 6.54; W 4.48 1.86 -5.04; W 0.00 0.27 -7.28; W 0.00 4.42 5.79; W 2.24 2.31 6.54; W -2.24 2.31 6.54; W 0.00 0.20 7.29; W 2.24 2.38 -6.52; W -2.24 2.38 -6.52; W 0.00 4.49 -5.77; W 4.48 -2.37 -6.52; W 4.48 -2.45 6.54; W 0.00 2.83 8.03; W 2.24 -1.85 -8.02; W -2.24 -1.85 -8.02; W 0.00 2.91 -8.03; W 4.48 0.27 -7.27; W -2.24 -1.93 8.02; W 2.24 -1.93 8.02; W -4.48 4.42 5.79; W 4.48 0.20 7.29; W 4.48 4.49 -5.77; W 2.24 -4.49 -7.27; W -2.24 -4.49 -7.27; W 2.24 -4.56 7.29; W -2.24 -4.56 7.29; W 2.24 0.78 -8.75; W -2.24 0.78 -8.75; W -2.24 0.71 8.76; W 2.24 0.71 8.76; W 0.00 -1.31 -9.51; W 0.00 -3.97 -8.75; W -4.48 2.83 8.02; W 0.00 -1.39 9.53; W 4.48 2.91 -8.02; W 0.00 -4.05 8.76; W 0.00 1.31 -10.25; W 2.24 3.37 9.53; W -2.24 3.37 9.53; W 2.24 3.44 -9.51; W -2.24 3.44 -9.51; W 0.00 1.23 10.29; W 4.48 -1.31 -9.51; W 4.48 -3.97 -8.75; W -4.48 -1.39 9.53; W -4.48 -4.05 8.76; W 2.24 -3.44 -10.25; W -2.24 -3.44 -10.25; W 2.24 -3.52 10.29; W -2.24 -3.52 10.29; W -2.24 -0.81 10.96; W 2.24 -0.81 10.96; W 2.24 -0.75 -11.00; W -2.24 -0.75 -11.00; W 4.48 1.31 -10.25; W 4.48 1.23 10.29; W 0.00 3.94 10.96; W 0.00 4.01 -11.00; W 2.24 1.77 11.67; W -2.24 1.77 11.67; W 0.00 -2.90 -11.66; W 2.24 1.85 -11.66; W -2.24 1.85 -11.66; W 0.00 -2.99 11.67; W -4.48 3.94 10.96; W 4.48 4.01 -11.00; W 0.00 -0.28 -12.76; W 4.48 -2.90 -11.66; W 4.48 -2.99 11.67; W 0.00 2.38 13.03; W 2.24 -2.37 13.03; W -2.24 -2.37 13.03; W 4.48 -0.28 -12.76; W 2.24 4.47 -12.76; W -2.24 4.47 -12.76; W 4.48 2.38 13.03"}, "run_times": ["relaxations with the learned potential PET-MAD, which propose the guest's sites, 3 runs (128 to 136 atoms): 77 to 251 s each on 16 vCPUs (AMD EPYC).", "r²SCAN relaxation, 15 runs (128 to 137 atoms): 105 to 464 s each on 8 vCPUs (AMD EPYC).", "r²SCAN single point, with a search for lower electronic states, in the DFT code, 7 runs (128 to 137 atoms): 31 to 72 s each on one H200.", "PBEsol stresses of the perfect crystal, for its lattice, in the DFT code (1 atoms): 4 s on 16 vCPUs (AMD EPYC).", "PBEsol single point, with a search for lower electronic states, in the DFT code, 5 runs (128 to 137 atoms): 14 to 39 s each on one H200.", "RPBE stresses of the perfect crystal, for its lattice, in the DFT code (1 atoms): 5 s on 16 vCPUs (AMD EPYC).", "RPBE single point, with a search for lower electronic states, in the DFT code, 3 runs (128 to 136 atoms): 12 to 27 s each on one H200.", "r²SCAN single point, with a search for lower electronic states, in the DFT code (137 atoms): 33 s on one H100.", "RPBE single point, with a search for lower electronic states, in the DFT code, 2 runs (136 to 137 atoms): 20 to 23 s each on one H100.", "r²SCAN single point, with a search for lower electronic states, in the DFT code, 2 runs (136 to 137 atoms): 1,006 to 4,129 s each on 16 vCPUs (AMD EPYC, Intel Xeon).", "PBEsol single point, with a search for lower electronic states, in the DFT code, 2 runs (136 to 137 atoms): 1,883 to 2,308 s each on 16 vCPUs (Intel Xeon).", "RPBE single point, with a search for lower electronic states, in the DFT code, 2 runs (136 to 137 atoms): 691 to 2,169 s each on 16 vCPUs (Intel Xeon)."]}